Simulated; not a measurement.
{"subject": "Diffusion of Th along the coincidence interface of Ir(111) with N-terminated wurtzite AlN(000-1)", "series": ["Solutes and the host's own atoms diffusing along the coincidence interface of Ir(111) with N-terminated wurtzite AlN(000-1), in which the moving element changes", "Diffusion of Th along interfaces of Ir (fcc), in which the liner or cap changes"], "method": "Plane-wave PAW r²SCAN, at a cutoff of 570 eV, with no spin–orbit coupling, zero-point energy, tunnelling or entropy. The periodic cell has 141 sites and one defect, 9.4 Å from its images. Its size is fixed, as are the atoms at its second interface, 13.2 Å away through the Ir and 10.3 Å on the other side. The perfect crystal's cell has 108 sites, and meshes that are about as dense. A learned potential proposed the defect's forms and the hops between them, some of several atoms at once, from 4.5 Å into the Ir, where heights are negative, to 1.0 Å beyond the interface. The guest wasn't tried on the sites of the AlN or inside that, where it may lie lower. An optimiser of ours then relaxed on r²SCAN's forces the forms that might be lowest, and the forms and saddles of the lowest routes, aiming at 0.03 eV/Å, on 6 k-points and with a Gaussian smearing of 0.25 eV. Those runs had no spin. It passed by those of the host's hops that the potential, corrected by the case's DFT results, put about 0.3 eV or more under their route's top. Hops in which atoms pass from site to site in a ring round the cell were left out. Each relaxed hop was traced from end to end, in steps that move no atom by more than about 1 Å, so a short one may have no points but its ends and its top. No frequencies were calculated. Each energy is a single point on 31 k-points, with a search for lower electronic states, extrapolated from a smearing of 0.15 eV. There the program solves a few k-points and interpolates to the rest, and the search's trials take a coarser mesh. The other methods are such single points on r²SCAN's deciding structures, on 31 k-points, scaled to their own volume of Ir: PBEsol (480 eV, lengths × 0.9959) and RPBE (480 eV, lengths × 1.011). Lengths, charges and moments are r²SCAN's. A route is a chain of hops that carries Th on without end, at least partly along the named direction, and its migration barrier is its highest point over that defect's lowest form. A guest and its vacancy or extra atom travel together, within about half the cell's width, so routes on which they part are left out. Each activation energy counts from the lowest state in its own cell, so where the interface binds the mover it can have a higher one than the crystal and still carry more. An activation energy adds the cost of forming that defect from the lowest state of Th in the same cell, with the host's atoms taken from or given to the perfect crystal.", "known_errors": "In random cases without a gap, a second search, twice as hard and on another potential, changed the easiest direction's value by 0.03 eV on average (2% of the mean value), and by over 0.1 eV in 4 of 32, and the other direction's by 0.02 eV on average (1% of the mean value), and by over 0.1 eV in 3 of 32. In tests, mostly of metals' grain boundaries, a new search in a cell of about twice the area changed the easiest direction's value by 0.15 eV on average (8% of the mean value), and by over 0.1 eV in 7 of 12, and the other direction's by 0.13 eV on average (6% of the mean value), and by over 0.1 eV in 3 of 11. One ordered boundary or interface at 0 K isn't a real one, which is more disordered and has many routes.", "lab_check": "This sort missed its lab check, of activation energies along wires' interfaces. Differences between liners or caps were off by 0.39 eV, or 128% of their measured size. Real liners and caps are often amorphous, and ours are crystals.", "clean_interface": {"method": "r²SCAN", "surface_cells_of_wire_and_partner": [4, 3], "angle_between_their_shortest_lattice_vectors_deg": 30.0, "wire_strain_percent": 0, "partner_principal_strains_percent": [1.0, 1.0], "wire_thickness_A": 13.2, "partner_thickness_A": 10.2, "wire_atoms_in_a_full_layer": 12, "wire_atoms_added_at_the_interface": -3, "wires_outer_layers": [{"atoms": 9, "spacing_from_the_partners_first_layer_A": 2.0}], "pairs_across_the_interface": {"Ir-Al": {"shortest_A": 3.0, "within_3.14_A": {"pairs_per_nm2": 23.4, "mean_A": 3.01}}, "Ir-N": {"shortest_A": 2.09, "within_2.54_A": {"pairs_per_nm2": 11.7, "mean_A": 2.09}}}, "work_of_parting_one_layer_within_the_wire_J_m2": 5.05, "found_by": "learned potentials' searches over translations and the number of the wire's atoms, with the lowest forms relaxed in r²SCAN. The orientation and termination were chosen, and the interface was kept sharp."}, "doubts": ["Some of these results are doubtful; see the notes after them."], "in_the_perfect_crystal": [{"defect": "Th on a site", "searched": {"PET-MAD": {"starts": 5, "forms": 1}, "r²SCAN": {"forms": 1}}, "forms": [{"form": "A", "Th": {"neighbours_A": {"Ir": [2.81, 2.81, 2.81, 2.81, 2.81, 2.81, 2.81, 2.81, 2.81, 2.81, 2.81, 2.81]}, "next_atom_beyond_those_A": 3.84, "Voronoi_volume_A3": 15.7, "from_the_nearest_Ir_site_A": 0.0, "Bader_charge_e": 1.69}, "over_the_lowest_form_eV": {"r²SCAN": 0.0}}], "lowest_form_over_the_lowest_state_of_Th_here_eV": {"r²SCAN": 0.0, "PBEsol": 0.0, "RPBE": 0.0}}, {"defect": "Th in place of Ir, with one Ir vacancy", "searched": {"PET-MAD": {"starts": 20, "forms": 4, "paths": 8}, "r²SCAN": {"forms": 2, "paths": 2}}, "forms": [{"form": "A", "Th": {"neighbours_A": {"Ir": [2.68, 2.68, 2.69, 2.69, 2.84, 2.85, 3.01, 3.01, 3.01, 3.01, 3.19, 3.48, 3.48]}, "next_atom_beyond_those_A": 3.87, "Voronoi_volume_A3": 18.1, "from_the_nearest_Ir_site_A": 0.49, "Bader_charge_e": 1.76}, "emptiest_Ir_site_before_it_was_emptied": {"neighbours_A": {"Ir": [2.72, 2.72, 2.72, 2.72, 2.72, 2.72, 2.72, 2.72, 2.72, 2.72, 2.72, 2.72]}, "next_atom_beyond_those_A": 3.84, "Voronoi_volume_A3": 14.2}, "nearest_atom_to_that_site_now_A": 2.23, "Th_to_that_A": 2.23, "over_the_lowest_form_eV": {"r²SCAN": 0.0}}, {"form": "B", "Th": {"neighbours_A": {"Ir": [2.81, 2.81, 2.81, 2.81, 2.81, 2.82, 2.82, 2.82, 2.82, 2.82, 2.83, 2.83]}, "next_atom_beyond_those_A": 3.82, "Voronoi_volume_A3": 15.8, "from_the_nearest_Ir_site_A": 0.03, "Bader_charge_e": 1.68}, "emptiest_Ir_site_before_it_was_emptied": {"neighbours_A": {"Ir": [2.72, 2.72, 2.72, 2.72, 2.72, 2.72, 2.72, 2.72, 2.72, 2.72, 2.72, 2.72]}, "next_atom_beyond_those_A": 3.84, "Voronoi_volume_A3": 14.2}, "nearest_atom_to_that_site_now_A": 2.6, "Th_to_that_A": 4.68, "over_the_lowest_form_eV": {"r²SCAN": 1.18}}], "lowest_form_over_the_lowest_state_of_Th_here_eV": {"r²SCAN": 0.45, "PBEsol": 0.73, "RPBE": 0.51}, "main_hops": [{"hop": 1, "between_forms": ["A", "A"], "atoms_that_move_A": [["Th", 1.74]], "Th_at_the_top": {"neighbours_A": {"Ir": [2.58, 2.58, 2.58, 2.58]}, "next_atom_beyond_those_A": 3.07, "Voronoi_volume_A3": 19.2, "Bader_charge_e": 1.76}, "top_over_its_two_ends_eV": {"r²SCAN": [0.26, 0.26]}, "top_over_the_lowest_form_eV": {"r²SCAN": 0.26}}, {"hop": 2, "between_forms": ["A", "B"], "atoms_that_move_A": [["Ir", 2.57]], "Ir_at_the_top": {"neighbours_A": {"Ir": [2.47, 2.48, 2.52, 2.53, 2.87, 2.9, 2.99, 3.06], "Th": [3.1]}, "next_atom_beyond_those_A": 3.52, "Voronoi_volume_A3": 17.7, "Bader_charge_e": -0.05}, "top_over_its_two_ends_eV": {"r²SCAN": [2.54, 1.36]}, "top_over_the_lowest_form_eV": {"r²SCAN": 2.54}}], "lowest_route_in_any_direction": {"hops_in_a_repeat": 7, "repeat_A": 2.72, "highest_hop": 2, "migration_barrier_eV": {"r²SCAN": 2.54, "PBEsol": 2.65, "RPBE": 2.35}}}, {"defect": "Th as an interstitial, or on a site beside an interstitial Ir atom", "not_calculated": "The learned potential put this defect's forms, and any routes that it found, over 1 eV above another's."}], "at_the_interface": [{"defect": "Th on a site", "searched": {"PET-MAD": {"starts": 15, "forms": 5}, "r²SCAN": {"forms": 1}}, "forms": [{"form": "A", "Th": {"height_A": -0.81, "neighbours_A": {"N": [2.3, 2.91, 2.98], "Ir": [2.73, 2.82, 2.89, 2.94, 2.97, 3.02], "Al": [2.78]}, "next_atom_beyond_those_A": 3.28, "Voronoi_volume_A3": 18.4, "from_the_nearest_Ir_site_A": 1.71, "Bader_charge_e": 2.05}, "over_the_lowest_form_eV": {"r²SCAN": 0.0}}], "lowest_form_over_the_lowest_state_of_Th_here_eV": {"r²SCAN": 0.51, "PBEsol": 0.33, "RPBE": 0.48}}, {"defect": "Th in place of Ir, with one Ir vacancy", "searched": {"PET-MAD": {"starts": 80, "forms": 63, "paths": 662}, "r²SCAN": {"forms": 13, "paths": 11, "further_tops_looked_at": 21}}, "forms": [{"form": "A", "Th": {"height_A": -1.42, "neighbours_A": {"N": [2.41], "Ir": [2.75, 2.96, 2.97, 3.02, 3.19, 3.22]}, "next_atom_beyond_those_A": 3.26, "Voronoi_volume_A3": 21.5, "from_the_nearest_Ir_site_A": 1.18, "Bader_charge_e": 2.11}, "emptiest_Ir_site_before_it_was_emptied": {"height_A": -3.14, "neighbours_A": {"Ir": [2.55, 2.69, 2.7, 2.7, 2.7, 2.73, 2.73, 2.74, 2.74, 2.75, 2.79]}, "next_atom_beyond_those_A": 3.59, "Voronoi_volume_A3": 15.0}, "nearest_atom_to_that_site_now_A": 1.78, "Th_to_that_A": 1.78, "over_the_lowest_form_eV": {"r²SCAN": 0.0}}, {"form": "B", "Th": {"height_A": -0.74, "neighbours_A": {"N": [2.35, 2.47]}, "next_atom_beyond_those_A": 2.78, "Voronoi_volume_A3": 19.7, "from_the_nearest_Ir_site_A": 1.17, "Bader_charge_e": 2.17}, "emptiest_Ir_site_before_it_was_emptied": {"height_A": -1.0, "neighbours_A": {"N": [2.09]}, "next_atom_beyond_those_A": 2.55, "Voronoi_volume_A3": 15.9}, "nearest_atom_to_that_site_now_A": 1.85, "Th_to_that_A": 1.85, "over_the_lowest_form_eV": {"r²SCAN": 1.21}}, {"form": "C", "Th": {"height_A": -0.81, "neighbours_A": {"N": [2.3, 2.89, 2.92], "Ir": [2.74, 2.85, 2.86, 2.93, 2.96, 2.99], "Al": [2.76]}, "next_atom_beyond_those_A": 3.18, "Voronoi_volume_A3": 18.1, "from_the_nearest_Ir_site_A": 1.8, "Bader_charge_e": 2.06}, "emptiest_Ir_site_before_it_was_emptied": {"height_A": -1.0, "neighbours_A": {"N": [2.09]}, "next_atom_beyond_those_A": 2.55, "Voronoi_volume_A3": 15.9}, "nearest_atom_to_that_site_now_A": 2.19, "Th_to_that_A": 4.78, "over_the_lowest_form_eV": {"r²SCAN": 2.11}}, {"form": "D", "Th": {"height_A": -0.82, "neighbours_A": {"N": [2.35, 2.43], "Ir": [2.67], "Al": [2.82]}, "next_atom_beyond_those_A": 3.05, "Voronoi_volume_A3": 20.9, "from_the_nearest_Ir_site_A": 1.9, "Bader_charge_e": 2.2}, "emptiest_Ir_site_before_it_was_emptied": {"height_A": -1.0, "neighbours_A": {"N": [2.09]}, "next_atom_beyond_those_A": 2.55, "Voronoi_volume_A3": 15.9}, "nearest_atom_to_that_site_now_A": 2.09, "Th_to_that_A": 2.09, "host_atoms_well_off_their_sites": 3, "over_the_lowest_form_eV": {"r²SCAN": 2.35}}, {"form": "E", "Th": {"height_A": -0.87, "neighbours_A": {"N": [2.27]}, "next_atom_beyond_those_A": 2.78, "Voronoi_volume_A3": 20.2, "from_the_nearest_Ir_site_A": 1.6, "Bader_charge_e": 2.11}, "emptiest_Ir_site_before_it_was_emptied": {"height_A": -1.0, "neighbours_A": {"N": [2.09]}, "next_atom_beyond_those_A": 2.55, "Voronoi_volume_A3": 15.9}, "nearest_atom_to_that_site_now_A": 1.87, "Th_to_that_A": 4.21, "host_atoms_well_off_their_sites": 2, "over_the_lowest_form_eV": {"r²SCAN": 2.78}}], "lowest_form_over_the_lowest_state_of_Th_here_eV": {"r²SCAN": 0.0, "PBEsol": 0.0, "RPBE": 0.0}, "main_hops": [{"hop": 1, "between_forms": ["B", "C"], "atoms_that_move_A": [["Ir", 2.74], ["Th", 1.58]], "Th_at_the_top": {"height_A": -0.95, "neighbours_A": {"N": [2.24]}, "next_atom_beyond_those_A": 2.71, "Voronoi_volume_A3": 20.1, "Bader_charge_e": 2.07}, "top_over_its_two_ends_eV": {"r²SCAN": [1.9, 1.0]}, "top_over_the_lowest_form_eV": {"r²SCAN": 3.11}}, {"hop": 2, "between_forms": ["one that isn't listed", "one that isn't listed"], "atoms_that_move_A": [["Ir", 2.76]], "Ir_at_the_top": {"height_A": -0.89, "neighbours_A": {"N": [2.11], "Ir": [2.47, 2.49, 2.57], "Al": [2.68]}, "next_atom_beyond_those_A": 2.88, "Voronoi_volume_A3": 17.1, "Bader_charge_e": 0.24, "moment_muB": -0.26}, "top_over_the_lowest_form_eV": {"r²SCAN": 3.19}}, {"hop": 3, "between_forms": ["E", "D"], "atoms_that_move_A": [["Ir", 1.69]], "Ir_at_the_top": {"height_A": -0.97, "neighbours_A": {"N": [2.44, 2.47], "Ir": [2.55, 2.62, 2.7, 2.74], "Al": [2.78]}, "next_atom_beyond_those_A": 3.19, "Voronoi_volume_A3": 17.6, "Bader_charge_e": 0.1}, "top_over_its_two_ends_eV": {"r²SCAN": [0.46, 0.89]}, "top_over_the_lowest_form_eV": {"r²SCAN": 3.24}}], "lowest_route_along_[-101]": {"hops_in_a_repeat": 11, "repeat_A": {"[-101]": 2.72, "[1-21]": 4.71}, "highest_hop": 3, "migration_barrier_eV": {"r²SCAN": 3.24, "PBEsol": 3.17, "RPBE": 2.93}}, "lowest_route_along_[1-21]": {"hops_in_a_repeat": 11, "repeat_A": {"[-101]": 2.72, "[1-21]": 4.71}, "highest_hop": 3, "migration_barrier_eV": {"r²SCAN": 3.24, "PBEsol": 3.17, "RPBE": 2.93}}}, {"defect": "Th as an interstitial, or on a site beside an interstitial Ir atom", "searched": {"PET-MAD": {"starts": 120, "forms": 58, "paths": 658}, "r²SCAN": {"forms": 8, "paths": 13, "further_tops_looked_at": 6}}, "forms": [{"form": "A", "Th": {"height_A": -0.8, "neighbours_A": {"N": [2.3, 2.89, 2.96], "Ir": [2.74, 2.85, 2.91, 2.96, 2.98, 3.04], "Al": [2.77]}, "next_atom_beyond_those_A": 3.28, "Voronoi_volume_A3": 18.5, "from_the_nearest_Ir_site_A": 1.72, "Bader_charge_e": 2.05}, "Ir_atom_farthest_off_a_site": {"height_A": -1.16, "neighbours_A": {"Ir": [2.57, 2.57, 2.58, 2.58, 2.59, 2.61, 2.88, 2.96], "Al": [2.71], "N": [2.81, 2.88, 2.96]}, "next_atom_beyond_those_A": 3.68, "Voronoi_volume_A3": 15.1, "from_the_nearest_Ir_site_A": 2.41}, "Th_to_that_A": 4.64, "host_atoms_well_off_their_sites": 1, "over_the_lowest_form_eV": {"r²SCAN": 0.0}}, {"form": "B", "Th": {"height_A": -0.8, "neighbours_A": {"N": [2.61, 2.61, 2.61], "Al": [2.65], "Ir": [2.78, 2.78, 2.78, 2.89, 2.89, 2.9, 3.05, 3.05, 3.05]}, "next_atom_beyond_those_A": 3.93, "Voronoi_volume_A3": 15.6, "from_the_nearest_Ir_site_A": 2.46, "Bader_charge_e": 1.94}, "over_the_lowest_form_eV": {"r²SCAN": 0.06}}, {"form": "C", "Th": {"height_A": -0.87, "neighbours_A": {"N": [2.61, 2.64, 2.64], "Al": [2.67], "Ir": [2.77, 2.78, 2.83, 2.86, 2.87, 2.93, 3.16, 3.18]}, "next_atom_beyond_those_A": 3.76, "Voronoi_volume_A3": 17.1, "from_the_nearest_Ir_site_A": 1.54, "Bader_charge_e": 1.95}, "host_atoms_well_off_their_sites": 8, "over_the_lowest_form_eV": {"r²SCAN": 1.27}}, {"form": "D", "Th": {"height_A": -0.77, "neighbours_A": {"N": [2.34, 2.65, 2.84], "Ir": [2.73, 2.91, 2.97, 2.99, 3.0], "Al": [2.95, 3.05]}, "next_atom_beyond_those_A": 3.14, "Voronoi_volume_A3": 18.4, "from_the_nearest_Ir_site_A": 1.7, "Bader_charge_e": 2.09}, "host_atoms_well_off_their_sites": 8, "over_the_lowest_form_eV": {"r²SCAN": 1.47}}], "lowest_form_over_the_lowest_state_of_Th_here_eV": {"r²SCAN": 1.07, "PBEsol": 0.7, "RPBE": 1.08}, "main_hops": [{"hop": 1, "between_forms": ["one that isn't listed", "D"], "atoms_that_move_A": [["Ir", 1.26], ["Ir", 1.16], ["Ir", 1.13], ["Ir", 1.1], ["Ir", 0.96], ["Ir", 0.93], ["Ir", 0.93], ["Ir", 0.83], ["Th", 0.82]], "Th_at_the_top": {"height_A": -0.78, "neighbours_A": {"N": [2.3, 2.84, 2.86], "Ir": [2.67, 2.93, 2.95, 3.06, 3.07], "Al": [3.0, 3.01]}, "next_atom_beyond_those_A": 3.19, "Voronoi_volume_A3": 19.1, "Bader_charge_e": 2.1}, "top_over_the_lowest_form_eV": {"r²SCAN": 1.97}}, {"hop": 2, "between_forms": ["D", "C"], "atoms_that_move_A": [["Ir", 2.51], ["Th", 2.09], ["Ir", 1.87], ["Ir", 1.77], ["Ir", 1.39]], "Th_at_the_top": {"height_A": -0.8, "neighbours_A": {"N": [2.36, 2.94, 2.96], "Ir": [2.77, 2.88, 2.92, 2.96, 2.96, 3.0, 3.07], "Al": [2.79]}, "next_atom_beyond_those_A": 3.25, "Voronoi_volume_A3": 17.4, "Bader_charge_e": 2.02}, "top_over_its_two_ends_eV": {"r²SCAN": [0.59, 0.79]}, "top_over_the_lowest_form_eV": {"r²SCAN": 2.06}}], "lowest_route_along_[-101]": {"highest_hop": 2, "migration_barrier_eV": {"r²SCAN": 2.06, "PBEsol": 2.04, "RPBE": 1.91}}, "lowest_route_along_[1-21]": {"highest_hop": 2, "migration_barrier_eV": {"r²SCAN": 2.06, "PBEsol": 2.04, "RPBE": 1.91}}}], "result": {"in the perfect crystal": {"carried_in_r²SCAN_by": "Th in place of Ir, with one Ir vacancy", "activation_energy_eV": {"r²SCAN": 3.0, "PBEsol": 3.38, "RPBE": 2.86}}, "along [-101]": {"carried_in_r²SCAN_by": "Th as an interstitial, or on a site beside an interstitial Ir atom", "activation_energy_eV": {"r²SCAN": 3.13, "PBEsol": 2.74, "RPBE": 2.93}}, "along [1-21]": {"carried_in_r²SCAN_by": "Th as an interstitial, or on a site beside an interstitial Ir atom", "activation_energy_eV": {"r²SCAN": 3.13, "PBEsol": 2.74, "RPBE": 2.93}}, "segregation_energy_eV_negative_if_bound": {"r²SCAN": -4.67, "PBEsol": -4.35, "RPBE": -4.15}, "easiest_top_over_the_lowest_state_in_the_perfect_crystal_eV": {"r²SCAN": -1.54, "PBEsol": -1.61, "RPBE": -1.22}, "easiest_direction_less_the_perfect_crystal_eV": {"r²SCAN": 0.13, "PBEsol": -0.64, "RPBE": 0.07}, "agreement": "The methods disagree on the sign. In PBEsol the activation energy is lower along the interface. In r²SCAN and RPBE the activation energy is higher along the interface. They span 0.77 eV, or 120% of the largest.", "with_the_segregation_energy_counted": {"about": "That difference plus the segregation energy is the change in the activation energy of the flux of Th, while it's dilute and in equilibrium with the perfect crystal. A strongly bound one soon fills its sites, and then gains less.", "easiest_direction_less_the_perfect_crystal_eV": {"r²SCAN": -4.53, "PBEsol": -4.99, "RPBE": -4.08}, "agreement": "The methods agree on the sign. In r²SCAN, PBEsol and RPBE that flux has a lower activation energy along the interface. They span 0.91 eV, or 18% of the largest."}, "log10_rates": {"about": "The common logarithm of (kT/h) exp(−E/kT), per second, with that activation energy as E. The prefactor is assumed, and entropies and correlation are left out, so it may be off by a few powers of ten.", "at_100_C": {"easiest direction": {"r²SCAN": -29.4, "PBEsol": -24.1, "RPBE": -26.7, "spread": 5.3}, "perfect crystal": {"r²SCAN": -27.6, "PBEsol": -32.8, "RPBE": -25.7, "spread": 7.1}}, "at_400_C": {"easiest direction": {"r²SCAN": -10.3, "PBEsol": -7.4, "RPBE": -8.8, "spread": 2.9}, "perfect crystal": {"r²SCAN": -9.3, "PBEsol": -12.2, "RPBE": -8.3, "spread": 3.9}}}}, "structures": {"of": "Th as an interstitial, or on a site beside an interstitial Ir atom, at the interface, relaxed in r²SCAN", "cell_A": [[8.1561, 4.7089, 0.0], [-8.1561, 4.7089, 0.0], [0.0, 0.0, 23.4527]], "interface_at_z_A": 11.73, "symbols": "N N N Al Al Al N N N Al Al Al N N N Al Al Al Ir Ir Ir Ir Ir Ir Ir Ir Ir Ir Ir Ir N N N Al Al Al N N N Al Al Al N N N Al Al Al N N N Al Al Al N N N Al Al Al N N N Al Al Al N N N Al Al Al N N N Al Al Al N N N Al Al Al Ir Ir Ir Ir Ir Ir Ir Ir Ir Ir Ir Ir Ir Ir Ir Ir Ir Ir Ir Ir Ir Ir Ir Ir Ir Ir Ir Ir Ir Ir Ir Ir Ir Ir Ir Ir Ir Ir Ir Ir Ir Ir Ir Ir Ir Ir Ir Ir Ir Ir Ir Ir Ir Ir Ir Ir Ir Th", "lowest_form_A": [[-0.91, 4.7, 20.17], [4.53, 1.56, 20.08], [1.81, 3.13, 20.09], [0.01, 3.1, 20.73], [2.68, 4.7, 20.73], [2.74, 1.59, 20.73], [-3.63, 9.41, 20.17], [1.81, 6.27, 20.08], [-0.91, 7.84, 20.09], [-2.7, 7.81, 20.73], [-0.04, 9.41, 20.73], [0.02, 6.3, 20.73], [1.81, 9.41, 20.17], [7.25, 6.27, 20.08], [4.53, 7.84, 20.09], [2.73, 7.81, 20.73], [5.4, 9.41, 20.73], [5.45, 6.3, 20.73], [0.44, 2.36, 23.18], [-0.91, 4.7, 23.17], [1.83, 4.71, 23.18], [3.16, 2.33, 23.18], [-2.28, 7.07, 23.18], [-3.63, 9.41, 23.17], [-0.89, 9.42, 23.18], [0.45, 7.04, 23.18], [3.16, 7.07, 23.18], [1.81, 9.41, 23.17], [4.55, 9.42, 23.18], [5.88, 7.04, 23.18], [-0.0, 3.14, 12.76], [0.01, 0.05, 12.74], [2.71, 1.58, 12.78], [-0.9, 4.72, 13.31], [4.52, 1.58, 13.33], [1.75, 3.04, 13.56], [-0.91, 4.7, 15.21], [4.51, 1.57, 15.23], [1.78, 3.09, 15.36], [-0.06, 3.13, 15.83], [2.72, 4.71, 15.77], [2.72, 1.52, 15.83], [-0.03, 3.14, 17.69], [2.72, 4.7, 17.66], [2.71, 1.54, 17.69], [-0.92, 4.71, 18.26], [4.53, 1.56, 18.21], [1.8, 3.13, 18.21], [-2.75, 7.85, 12.78], [-2.71, 4.75, 12.81], [0.0, 6.28, 12.81], [-3.66, 9.4, 13.33], [1.8, 6.26, 13.36], [-0.92, 7.87, 13.22], [-3.63, 9.41, 15.22], [1.79, 6.28, 15.25], [-0.92, 7.85, 15.15], [-2.72, 7.85, 15.77], [-0.01, 9.41, 15.75], [-0.02, 6.28, 15.77], [-2.72, 7.85, 17.66], [0.0, 9.41, 17.65], [-0.02, 6.27, 17.66], [-3.63, 9.41, 18.25], [1.8, 6.27, 18.2], [-0.91, 7.84, 18.22], [2.66, 7.81, 12.76], [2.65, 4.63, 13.01], [5.41, 6.22, 12.73], [1.8, 9.41, 13.28], [7.22, 6.28, 13.29], [4.51, 7.84, 13.27], [1.8, 9.41, 15.19], [7.23, 6.28, 15.2], [4.52, 7.84, 15.17], [2.7, 7.85, 15.77], [5.43, 9.41, 15.76], [5.42, 6.27, 15.77], [2.71, 7.85, 17.66], [5.44, 9.41, 17.65], [5.42, 6.27, 17.66], [1.8, 9.4, 18.26], [7.24, 6.27, 18.22], [4.53, 7.84, 18.22], [1.82, 1.56, 1.92], [0.44, 3.91, 1.92], [-2.26, 3.93, 1.92], [4.53, 1.56, 1.92], [3.17, 0.77, 4.13], [1.82, 3.13, 4.1], [-0.92, 3.14, 4.13], [0.46, 0.8, 4.11], [1.82, 4.71, 6.34], [3.18, 2.34, 6.3], [0.47, 2.34, 6.34], [-0.92, 4.72, 6.31], [3.25, 3.92, 8.43], [4.54, 1.58, 8.59], [1.82, 1.58, 8.55], [0.44, 3.92, 8.49], [-0.76, 3.14, 10.7], [0.32, 0.56, 10.71], [3.08, 0.94, 10.73], [-0.89, 6.27, 1.91], [-2.27, 8.62, 1.91], [-4.99, 8.64, 1.91], [1.81, 6.28, 1.93], [0.47, 5.48, 4.12], [-0.89, 7.84, 4.11], [-3.63, 7.84, 4.1], [-2.26, 5.5, 4.12], [-0.89, 9.42, 6.31], [0.46, 7.05, 6.34], [-2.27, 7.06, 6.32], [-3.58, 9.43, 6.28], [0.46, 8.59, 8.56], [1.81, 6.27, 8.58], [-0.93, 6.3, 8.53], [-2.22, 8.66, 8.53], [-3.21, 7.82, 10.73], [-2.37, 5.31, 10.75], [0.24, 5.94, 10.78], [4.54, 6.27, 1.91], [3.16, 8.62, 1.91], [0.45, 8.64, 1.91], [7.25, 6.27, 1.92], [5.9, 5.48, 4.11], [4.53, 7.84, 4.1], [1.81, 7.85, 4.13], [3.18, 5.5, 4.12], [4.54, 9.41, 6.32], [5.9, 7.06, 6.33], [3.18, 7.06, 6.32], [1.82, 9.4, 6.33], [5.95, 8.61, 8.55], [7.29, 6.27, 8.57], [4.5, 6.24, 8.5], [3.18, 8.68, 8.55], [1.96, 7.85, 10.71], [4.52, 7.77, 10.57], [5.82, 5.57, 10.69], [2.13, 3.81, 10.92]], "top_of_the_easiest_route_A": [[-0.91, 4.7, 20.17], [4.53, 1.56, 20.08], [1.81, 3.13, 20.09], [0.01, 3.1, 20.73], [2.68, 4.7, 20.73], [2.74, 1.59, 20.73], [-3.63, 9.41, 20.17], [1.81, 6.27, 20.08], [-0.91, 7.84, 20.09], [-2.7, 7.81, 20.73], [-0.04, 9.41, 20.73], [0.02, 6.3, 20.73], [1.81, 9.41, 20.17], [7.25, 6.27, 20.08], [4.53, 7.84, 20.09], [2.73, 7.81, 20.73], [5.4, 9.41, 20.73], [5.45, 6.3, 20.73], [0.44, 2.36, 23.18], [-0.91, 4.7, 23.17], [1.83, 4.71, 23.18], [3.16, 2.33, 23.18], [-2.28, 7.07, 23.18], [-3.63, 9.41, 23.17], [-0.89, 9.42, 23.18], [0.45, 7.04, 23.18], [3.16, 7.07, 23.18], [1.81, 9.41, 23.17], [4.55, 9.42, 23.18], [5.88, 7.04, 23.18], [-0.03, 3.11, 12.75], [-0.07, 0.01, 12.77], [2.68, 1.58, 12.81], [-0.96, 4.68, 13.2], [4.46, 1.64, 13.38], [1.77, 3.14, 13.3], [-0.95, 4.73, 15.11], [4.47, 1.58, 15.26], [1.77, 3.16, 15.21], [-0.04, 3.16, 15.75], [2.62, 4.74, 15.82], [2.66, 1.57, 15.77], [-0.03, 3.16, 17.64], [2.68, 4.72, 17.68], [2.68, 1.56, 17.66], [-0.93, 4.71, 18.26], [4.51, 1.58, 18.2], [1.78, 3.14, 18.22], [-2.86, 8.0, 13.1], [-2.82, 4.81, 12.72], [-0.16, 6.37, 12.62], [-3.76, 9.57, 13.56], [1.71, 6.29, 13.25], [-1.02, 7.92, 13.34], [-3.72, 9.51, 15.36], [1.73, 6.29, 15.16], [-0.94, 7.87, 15.23], [-2.77, 7.88, 15.76], [-0.02, 9.43, 15.77], [-0.06, 6.29, 15.76], [-2.75, 7.87, 17.65], [-0.01, 9.43, 17.66], [-0.04, 6.27, 17.65], [-3.65, 9.43, 18.24], [1.78, 6.29, 18.22], [-0.94, 7.86, 18.21], [2.68, 7.81, 12.76], [2.64, 4.73, 12.77], [5.4, 6.3, 12.78], [1.76, 9.41, 13.22], [7.2, 6.28, 13.32], [4.48, 7.88, 13.27], [1.77, 9.43, 15.14], [7.2, 6.29, 15.21], [4.49, 7.88, 15.18], [2.67, 7.87, 15.73], [5.4, 9.44, 15.76], [5.41, 6.34, 15.83], [2.69, 7.86, 17.63], [5.43, 9.42, 17.65], [5.42, 6.3, 17.69], [1.79, 9.42, 18.25], [7.23, 6.29, 18.22], [4.5, 7.86, 18.22], [1.84, 1.55, 1.92], [0.45, 3.91, 1.92], [-2.25, 3.92, 1.91], [4.54, 1.56, 1.93], [3.2, 0.76, 4.13], [1.84, 3.12, 4.1], [-0.9, 3.12, 4.13], [0.49, 0.78, 4.12], [1.84, 4.69, 6.29], [3.22, 2.31, 6.34], [0.48, 2.34, 6.32], [-0.87, 4.69, 6.35], [3.18, 3.85, 8.48], [4.6, 1.58, 8.7], [1.85, 1.51, 8.52], [0.49, 3.94, 8.56], [2.93, 1.91, 10.79], [-0.49, 0.03, 10.73], [4.61, -0.21, 10.64], [-0.89, 6.26, 1.92], [-2.27, 8.61, 1.92], [-4.97, 8.63, 1.92], [1.82, 6.26, 1.92], [0.48, 5.47, 4.13], [-0.88, 7.83, 4.1], [-3.61, 7.82, 4.14], [-2.24, 5.48, 4.13], [-0.84, 9.41, 6.26], [0.49, 7.03, 6.32], [-2.24, 7.02, 6.34], [-3.59, 9.39, 6.33], [0.53, 8.63, 8.52], [1.9, 6.21, 8.54], [-0.91, 6.22, 8.55], [-2.14, 8.6, 8.43], [-1.75, 6.14, 10.99], [0.34, 2.58, 10.71], [0.52, 6.98, 10.58], [4.55, 6.26, 1.92], [3.17, 8.61, 1.91], [0.46, 8.63, 1.92], [7.26, 6.27, 1.92], [5.91, 5.47, 4.12], [4.56, 7.84, 4.11], [1.83, 7.84, 4.12], [3.2, 5.48, 4.13], [4.57, 9.39, 6.34], [5.93, 7.03, 6.32], [3.21, 7.04, 6.32], [1.85, 9.39, 6.33], [5.98, 8.56, 8.56], [7.29, 6.24, 8.58], [4.57, 6.26, 8.54], [3.17, 8.6, 8.54], [3.03, 7.24, 10.74], [1.94, 4.66, 10.68], [5.85, 6.88, 10.72], [4.83, 4.07, 10.92]]}, "notes_on_the_results": {"doubts": ["For Th as an interstitial, or on a site beside an interstitial Ir atom, at the interface: its highest hop along [-101] moves 5 atoms at once, by 9.6 Å in all, in a cell only 9.4 Å wide, so its barrier may depend on that width.", "For Th as an interstitial, or on a site beside an interstitial Ir atom, at the interface: its highest hop along [1-21] moves 5 atoms at once, by 9.6 Å in all, in a cell only 9.4 Å wide, so its barrier may depend on that width."]}, "run_times": ["search for forms and paths on the learned potential PET-MAD, 32 runs (107 to 142 atoms): 2 to 3,549 s each on 8 vCPUs (AMD EPYC, Intel Xeon).", "search for forms and paths on the learned potential PET-MAD, 2 runs (140 to 142 atoms): 5,279 to 7,963 s each on 16 vCPUs (AMD EPYC).", "force constants on the learned potential PET-MAD, from which DFT's optimiser starts, 22 runs (140 to 142 atoms): 36 to 163 s each on 8 vCPUs (AMD EPYC, Intel Xeon).", "r²SCAN relaxations of forms, paths and saddles in the DFT code, 30 runs (140 to 142 atoms): 17 to 205 s each on one H100.", "r²SCAN single point, with a search for lower electronic states, in the DFT code, 15 runs (140 to 142 atoms): 47 to 80 s each on one H100.", "PBEsol stresses of the perfect crystal, for its lattice, in the DFT code (1 atoms): 5 s on 16 vCPUs (AMD EPYC).", "PBEsol single point, with a search for lower electronic states, in the DFT code, 7 runs (108 to 142 atoms): 28 to 38 s each on one H100.", "RPBE stresses of the perfect crystal, for its lattice, in the DFT code (1 atoms): 5 s on 16 vCPUs (AMD EPYC).", "RPBE single point, with a search for lower electronic states, in the DFT code, 7 runs (108 to 142 atoms): 28 to 59 s each on one H100.", "r²SCAN single point, with a search for lower electronic states, in the DFT code, 2 runs (108 to 141 atoms): 47 to 49 s each on one H200.", "PBEsol single point, with a search for lower electronic states, in the DFT code, 2 runs (108 to 141 atoms): 20 to 21 s each on one H200.", "RPBE single point, with a search for lower electronic states, in the DFT code, 2 runs (108 to 141 atoms): 23 to 27 s each on one H200.", "r²SCAN relaxations of forms, paths and saddles in the DFT code, 5 runs (107 to 108 atoms): 714 to 2,849 s each on 8 vCPUs (Intel Xeon).", "r²SCAN single point, with a search for lower electronic states, in the DFT code, 5 runs (107 to 108 atoms): 349 to 756 s each on 16 vCPUs (AMD EPYC, Intel Xeon, Intel Xeon 6975P-C).", "PBEsol single point, with a search for lower electronic states, in the DFT code, 2 runs (107 atoms): 165 to 234 s each on 16 vCPUs (AMD EPYC).", "RPBE single point, with a search for lower electronic states, in the DFT code, 2 runs (107 atoms): 187 to 243 s each on 16 vCPUs (AMD EPYC)."]}